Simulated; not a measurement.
{"property": "ideal shear strength", "host": "RuSi", "host_structure": "B2", "load": "shear on (1 1 2) along [-1 -1 1]", "series": ["Ideal strengths of B2 RuSi", "The ideal strength of B2 crystals in shear on (1 1 2) along [-1 -1 1]"], "definition": "The crystal's (1 1 2) planes, whose normal is z, are sheared evenly towards [-1 -1 1], which is x, with its atoms and the other five stresses relaxed. The ideal strength is the first peak of the true stress against the engineering strain, along a path that keeps the cell's periodicity and the symmetry that the load leaves. It is an upper bound for a crystal with no defects, and real ones usually fail far below it.", "method": "r²SCAN, PBEsol and RPBE each relaxed the crystal and followed its own path, in VASP 6.6.1 (a patched build), in a cell of 2 atoms with 6,750 k-points and Methfessel–Paxton smearing of 0.2 eV. All values are from plane waves to 600 eV and the PAW datasets Ru_sv_GW and Si. Stresses were corrected for the basis's Pulay stress. An optimiser of ours relaxed whatever the load's symmetry leaves free, until what was left should change the stress by about 1% or 0.02 GPa, though a point, even the peak, can be some 6% high where the crystal is about to give way. The highest point was then nudged, within that symmetry, and relaxed again more tightly. A fall of under 2% or 0.12 GPa isn't counted as a peak. The peak is the highest calculated point, so its strain can be off by half a step, and its stress can be about 2% low. The runs had no spin, and at the highest stress a start from parallel moments found no lower state. r²SCAN's path was tested near its highest stress, and further back if it was unstable there. The test took the phonons by finite displacements (Phonopy), at the 16 wavevectors of a supercell of 32 atoms with 162 k-points, and long waves in every direction from the elastic constants under that stress. It misses instabilities at other wavevectors, and any that has healed by that strain. Wavevectors are in the conventional cell's reciprocal vectors. A long wave's stiffness isn't given where a phonon at Γ is imaginary. There is no spin–orbit coupling, zero-point motion or temperature.", "known_errors": "On the cases calculated so far, the main method missed its check against published measurements, most of them taken from abstracts or at second hand: a crystal's lowest limit in shear differed from the stress at an indenter's first pop-in by 38% (1.9 GPa) at the median of 22 crystals, and was the higher in 12, and the order was right in 83% of the pairs whose measurements differ by over 30%. In a sample of cases, a finer k-mesh with less smearing moved most peaks by under 1%, but several metals' by up to 7%. Where a curve pauses, the mesh can also decide whether that pause counts as the first peak, and so change the value severalfold. Single points in a second code, our DFT code, on the same structures gave most peak stresses within 2%, and all over 1 GPa within 6%. A metal's first slope is less certain than its peak. ", "peak_stress_GPa": {"r2SCAN": 19.1, "PBEsol": 18.5, "RPBE": 16.6}, "agreement": "The methods span 2.5 GPa, or 14% of their mean size.", "strain_at_the_peak_percent": {"r2SCAN": 21.0, "PBEsol": 19.2, "RPBE": 21.0}, "how_the_path_ends": {"r2SCAN, PBEsol and RPBE": "The stress passes through a smooth peak."}, "earlier_instability": "In r²SCAN the path becomes unstable at about 16.7% strain and 18.6 GPa, which is 97% of its highest stress, by a soft phonon at Γ. Beyond that the crystal would leave this path. It may fail there, or turn into a less symmetric form that carries more, which wasn't followed.", "peak_stress_over_modulus_under_this_load_r2SCAN": 0.149, "unstrained_crystal": {"space_group": "Pm-3m (221)", "conventional_cell_to_which_the_indices_refer": {"r2SCAN": {"a_ang": 2.913}, "PBEsol": {"a_ang": 2.911}, "RPBE": {"a_ang": 2.948}}, "modulus_under_this_load_from_the_elastic_constants_r2SCAN_GPa": 128, "the_same_from_a_parabola_through_the_path's_first_three_points_r2SCAN_GPa": 123, "structure_r2SCAN": {"cell_ang": [[-1.682, 2.06, 1.189], [-1.682, -2.06, 1.189], [1.682, 0.0, 2.379]], "atoms_ang": ["Ru 0.000 0.000 0.000", "Si -0.841 0.000 2.379"]}}, "path_r2SCAN": {"columns": ["strain_percent", "stress_GPa", "energy_meV_per_atom", "volume_change_percent", "strain_along_z_percent", "the_Ru–Ru_bond_that_stretches_most_ang"], "rows": ["0.0 | 0.0 | 0.0 | 0.0 | 0.0 | 2.913", "1.4 | 1.79 | 1.0 | 0.0 | -0.3 | 2.926", "3.5 | 4.71 | 6.2 | 0.1 | -0.7 | 2.948", "7.0 | 10.0 | 26.3 | 0.4 | -1.0 | 2.993", "10.5 | 14.8 | 60.8 | 0.9 | -0.8 | 3.045", "14.0 | 17.6 | 106.1 | 1.4 | -0.3 | 3.103", "17.5 | 19.0 | 157.8 | 1.8 | 0.5 | 3.165", "21.0 | 19.1 | 211.5 | 2.3 | 1.3 | 3.229", "24.5 | 18.8 | 264.1 | 2.7 | 2.1 | 3.294", "28.0 | 18.1 | 314.6 | 3.1 | 2.7 | 3.361"]}, "tests_of_stability_r2SCAN": {"columns": ["strain_percent", "lowest_phonon", "stiffness_of_the_softest_long_wave_GPa"], "rows": ["10.5 | 2.86 THz at q = (0.5, 0.5, 0) | 70.0", "14.0 | 2.08 THz at q = (0.5, 0.5, 0) | 54.7", "17.5 | 1.33i THz at Γ | –"]}, "path_PBEsol_strain_percent_and_stress_GPa": "0.0 0.0; 1.4 1.8; 3.5 4.72; 7.0 9.94; 10.5 14.5; 14.0 17.2; 17.5 18.4; 19.2 18.5; 21.0 18.3; 24.5 17.8", "path_RPBE_strain_percent_and_stress_GPa": "0.0 0.0; 1.4 1.58; 3.5 4.1; 7.0 8.65; 10.5 12.8; 14.0 15.3; 17.5 16.5; 21.0 16.6; 24.5 16.2", "at_the_highest_stress_r2SCAN": {"space_group": "C2/m (12)", "stresses_xx_yy_zz_yz_xz_xy_GPa_tension_positive": [-0.03, -0.02, -0.01, 0.0, 19.1, 0.0], "bonds_in_the_cell_with_their_lengths_unstrained_and_here_ang": ["1 Ru–Ru: 2.91 to 3.23", "1 Si–Si: 2.91 to 3.23", "4 Ru–Si: 2.52 to 2.66", "2 Ru–Si: 2.52 to 2.47", "2 Ru–Ru: 2.91 to 2.81", "2 Si–Si: 2.91 to 2.81", "2 Ru–Si: 2.52 to 2.43"], "structure": {"cell_ang": [[-1.4, 2.119, 1.205], [-1.4, -2.119, 1.205], [2.149, 0.0, 2.41]], "atoms_ang": ["Ru 0.000 0.000 0.000", "Si -0.325 0.000 2.410"]}}, "run_times": ["r²SCAN relaxation of the crystal, in VASP (2 atoms): 210 s on 16 vCPUs (AMD EPYC).", "r²SCAN relaxations along the path, in VASP, 2 runs (2 atoms): 420 to 1,312 s each on 16 vCPUs (AMD EPYC).", "r²SCAN single point at the peak, and a trial of moments, in VASP (2 atoms): 569 s on 16 vCPUs (Intel Xeon).", "r²SCAN phonons and stiffness of the unstrained crystal, in VASP (32 atoms): 1,200 s on 32 vCPUs (AMD EPYC).", "r²SCAN phonons and stiffness of the strained crystal, in VASP, 3 runs (32 atoms): 4,195 to 7,004 s each on 32 vCPUs (AMD EPYC).", "PBEsol relaxation of the crystal, in VASP (2 atoms): 18 s on 16 vCPUs (AMD EPYC).", "PBEsol relaxations along the path, in VASP (2 atoms): 748 s on 16 vCPUs (AMD EPYC).", "RPBE relaxation of the crystal, in VASP (2 atoms): 32 s on 16 vCPUs (AMD EPYC).", "RPBE relaxations along the path, in VASP (2 atoms): 545 s on 16 vCPUs (AMD EPYC)."]}